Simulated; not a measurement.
{"material": "P4₂/nmc ZrO₂(100) on Pna2₁ BeSiN₂(010)", "family": "junctions of semiconductors and insulators", "design": {"substrate": "BeSiN2", "film": "ZrO2 P4_2/nmc", "fit": 1}, "method": "One abrupt interface between two stoichiometric slabs in vacuum, at 0 K, with the film strained to the substrate. Indices are on the axes of each space group's standard setting. Each crystal was relaxed beforehand in r²SCAN+rVV10 in VASP. The learned potential PET-MAD ranked its faces and endings, and with D3 chose the arrangement, and but for magnetic metals and some other magnets set the film's thinning and inner displacements and each slab's far face, which DFT holds as they are. r²SCAN+rVV10 in our DFT code (PAW, 480 eV, dipole correction) relaxed up to 6 Å on each side of the interface, and the same atoms of each slab alone, for up to three pairs of endings. The values are those of the pair with the highest work of separation less the cost of its two cuts, which is the potential's less what the bare slabs gain in DFT. Band edges are those of the unstrained bulk crystals in HSE06, plus any spin–orbit shift from r²SCAN in VASP, lined up by the atoms' potentials in each slab's middle, and followed to the interface along any field there.", "check_against_measurements": {"summary": "The valence offsets were compared with published measurements on 103 pairs, whatever face was measured, and the conduction offsets on 40, many of them derived from measured gaps. They were 0.91 and 0.93 eV off (root mean square). Half of the valence offsets were within 0.38 eV, but 19 missed by over 1 eV, and the worst by 3.9 eV. Sorted afterwards, those with a face that is said to be made neutral by a partly filled plane, or with a warning of a field, did no better than predicting no change, and those with a gap of over 6 eV were about 1.2 eV off. The work and the dipole are unchecked. About a fifth of the library was added after this comparison: most of its magnets, ordered alloys and semimetals, every crystal of over 24 atoms, and those with Pr, Nd or a noble gas.", "properties": {"valence offset": {"bar": "missed, with a mean error in a change of 0.92 eV, against a bar of 0.35 and 1.76 for predicting no change", "least_change_taken_as_resolved": "0.95 eV"}, "conduction offset": {"bar": "missed, with a mean error in a change of 0.70 eV, against a bar of 0.35 and 1.42 for predicting no change", "least_change_taken_as_resolved": "0.95 eV"}}}, "warnings": ["Nothing tests how far the two crystals would react in time, or whether this interface could be grown. Other faces, endings or oxygen contents can give very different values."], "caution": "Some of these results are doubtful; see the notes after them.", "substrate": {"formula": "BeSiN2", "space_group": "Pna2_1", "lattice_lengths_A": [4.969, 5.739, 4.672], "face": "(010)", "cells_in_the_ending": 1, "outer_planes_before_relaxing": "BeSiN₂, BeSiN₂ at 1.5 Å, BeSiN₂ at 2.9 Å", "on_the_relaxed_bare_face": "each element's outermost atom lies at a depth of 0.0 Å for N, 0.2 Å for Be and 0.2 Å for Si", "hse06_gap_eV": 6.5, "r2scan_rvv10_gap_without_spin_orbit_coupling_eV": 5.76, "spin_orbit_coupling_included": false, "bare_ionisation_energy_eV": 7.73, "bare_electron_affinity_eV": 1.23}, "film": {"formula": "ZrO2", "space_group": "P4_2/nmc", "lattice_lengths_A": [3.596, 3.596, 5.201], "face": "(100)", "cells_in_the_ending": 1, "outer_planes_before_relaxing": "ZrO₂, ZrO₂ at 1.8 Å", "on_the_relaxed_bare_face": "each element's outermost atom lies at a depth of 0.0 Å for O and 0.8 Å for Zr", "note": "The lattice lengths are the unstrained crystal's, and the bare levels the strained film's.", "hse06_gap_eV": 5.69, "r2scan_rvv10_gap_without_spin_orbit_coupling_eV": 4.58, "spin_orbit_coupling_included": true, "bare_ionisation_energy_eV": 7.38, "bare_electron_affinity_eV": 1.68}, "fit": "4 cells of ZrO₂(100) on 3 of BeSiN₂(010), with [001] along [100], in 69.7 Å² and 276 atoms; the film is strained by −2.5% and −4.5% in the plane and +2.3% along its normal", "values": {"valence_offset_eV": -1.46, "conduction_offset_eV": -2.27, "work_of_separation_J_per_m2": 2.24, "shortest_distance_across_A": 1.64, "interface_dipole_eV": -1.81, "alignment": "staggered (type II), with the lower conduction edge in ZrO₂ and the higher valence edge in BeSiN₂"}, "standard_errors": {"work_of_separation_J_per_m2": 0.02, "valence_offset_eV": 0.16, "conduction_offset_eV": 0.16, "interface_dipole_eV": 0.12, "shortest_distance_across_A": 0.01}, "definitions": {"valence_offset_eV": "The film's valence edge less the substrate's.", "conduction_offset_eV": "The film's conduction edge less the substrate's.", "work_of_separation_J_per_m2": "The energy to part the interface into two relaxed slabs, with the film still strained.", "shortest_distance_across_A": "The shortest distance between an atom of the substrate and one of the film.", "interface_dipole_eV": "How far joining raises the film's levels against the substrate's, from where a common vacuum level puts them.", "standard_errors": "Rough allowances for tied endings, a field in a slab, charge in r²SCAN's bands or a semimetal's gap on the k-mesh. They aren't statistical, and leave out the method's own error."}, "search": ["the learned potential PET-MAD, with D3's dispersion, relaxed 32 placings of 2 pairs of endings, and has a work of separation of 2.33 J/m² for this one", "BeSiN₂ ends, before relaxing and in one cell of its face, in BeSiN₂, BeSiN₂ at 1.5 Å, BeSiN₂ at 2.9 Å", "ZrO₂ ends, before relaxing and in one cell of its face, in ZrO₂, ZrO₂ at 1.8 Å"], "other_endings": ["in the same DFT with BeSiN₂ ending in another arrangement of the same planes, which ranks 0.08 J/m² behind: valence offset −1.78 eV, conduction offset −2.59 eV, dipole −2.05 eV and work of separation 2.21 J/m², with a bare ionisation energy of 7.65 eV for BeSiN₂ and O–Si nearest across (its joined cell's furthest atom, of O, moved 1.43 Å; less sure, for a rearranged joined cell and the start of a reaction or of mixing)", "another pair of endings ties with the first, in this ranking or in the potential's alone, so its values could have come first"], "bonding": "shortest distance across 1.64 Å (O–Si, the film's atom first); contacts within 1.17 times their covalent radii and 0.7 Å of both atoms' shortest: O–Si 4.3 per nm² at 1.64–1.71 Å, O–Be 1.4 per nm² at 1.69 Å, Zr–N 5.7 per nm² at 2.15–2.55 Å, Zr–Be 2.9 per nm² at 2.90–3.01 Å", "structure": {"cell_A": [[0.0, 4.969, 0.0], [-14.017, 0.0, 0.0], [0.0, 0.0, 50.4]], "symbols": "N Be Si N N Si Be N N Be Si N N Si Be N N Be Si N N Si Be N N Be Si N N Si Be N N Be Si N N Si Be N N Be Si N N Si Be N N Be Si N N Si Be N N Be Si N N Si Be N N Be Si N N Si Be N N Be Si N N Si Be N N Be Si N N Si Be N N Be Si N N Si Be N N Be Si N N Si Be N N Be Si N N Si Be N N Be Si N N Si Be N N Be Si N N Si Be N N Be Si N N Si Be N N Be Si N N Si Be N Zr O O Zr O O Zr O O Zr O O Zr O O Zr O O Zr O O Zr O O Zr O O Zr O O Zr O O Zr O O Zr O O Zr O O Zr O O Zr O O Zr O O Zr O O Zr O O Zr O O Zr O O Zr O O Zr O O Zr O O Zr O O Zr O O Zr O O Zr O O Zr O O Zr O O Zr O O Zr O O Zr O O Zr O O Zr O O Zr O O Zr O O Zr O O Zr O O Zr O O Zr O O Zr O O Zr O O Zr O O", "substrate_atoms": 144, "positions_from_the_learned_potential_A": [[-6.36, 2.1, 7.01], [-9.47, 1.94, 7.22], [-7.09, 0.67, 7.27], [-8.73, 0.46, 7.08], [-6.41, 4.57, 8.41], [-9.33, 4.54, 8.42], [-6.99, 2.93, 8.37], [-8.77, 2.9, 8.46], [-8.78, 0.41, 9.87], [-7.01, 0.41, 9.93], [-9.34, 2.06, 9.89], [-6.41, 2.09, 9.91], [-8.75, 2.88, 11.3], [-7.01, 2.91, 11.32], [-9.34, 4.56, 11.32], [-6.44, 4.55, 11.33], [-6.44, 2.06, 12.73], [-9.34, 2.07, 12.75], [-7.01, 0.42, 12.75], [-8.75, 0.39, 12.77], [-6.42, 4.58, 14.17], [-9.34, 4.55, 14.18], [-7.01, 2.89, 14.19], [-8.78, 2.91, 14.2], [-8.78, 0.42, 15.6], [-7.01, 0.41, 15.62], [-9.34, 2.06, 15.62], [-6.42, 2.09, 15.64], [-8.75, 2.88, 17.04], [-7.01, 2.91, 17.05], [-9.34, 4.56, 17.05], [-6.44, 4.55, 17.07], [-6.45, 2.06, 18.47], [-9.34, 2.08, 18.46], [-7.0, 0.43, 18.48], [-8.75, 0.4, 18.47], [-6.42, 4.58, 19.89], [-9.34, 4.54, 19.86], [-7.0, 2.9, 19.93], [-8.79, 2.9, 19.88], [-8.77, 0.44, 21.27], [-6.98, 0.45, 21.39], [-9.37, 2.06, 21.3], [-6.43, 2.11, 21.41], [-8.82, 2.93, 22.64], [-7.12, 3.04, 22.76], [-9.43, 4.4, 22.42], [-6.43, 4.6, 22.76], [-1.68, 2.1, 7.01], [-4.79, 1.94, 7.22], [-2.42, 0.67, 7.27], [-4.05, 0.46, 7.08], [-1.74, 4.57, 8.41], [-4.66, 4.54, 8.42], [-2.32, 2.93, 8.37], [-4.1, 2.9, 8.46], [-4.11, 0.41, 9.87], [-2.34, 0.41, 9.93], [-4.67, 2.06, 9.89], [-1.74, 2.09, 9.91], [-4.08, 2.88, 11.3], [-2.33, 2.91, 11.32], [-4.67, 4.56, 11.32], [-1.77, 4.55, 11.33], [-1.77, 2.06, 12.73], [-4.67, 2.07, 12.75], [-2.33, 0.42, 12.75], [-4.08, 0.39, 12.77], [-1.75, 4.58, 14.17], [-4.67, 4.55, 14.18], [-2.33, 2.89, 14.19], [-4.11, 2.91, 14.2], [-4.11, 0.42, 15.6], [-2.33, 0.41, 15.62], [-4.67, 2.06, 15.62], [-1.75, 2.09, 15.64], [-4.08, 2.88, 17.04], [-2.33, 2.91, 17.05], [-4.67, 4.56, 17.05], [-1.77, 4.55, 17.07], [-1.77, 2.06, 18.46], [-4.67, 2.06, 18.49], [-2.34, 0.42, 18.49], [-4.08, 0.37, 18.5], [-1.74, 4.57, 19.89], [-4.67, 4.5, 19.92], [-2.35, 2.88, 19.92], [-4.12, 2.86, 19.91], [-4.11, 0.36, 21.33], [-2.37, 0.42, 21.4], [-4.67, 2.0, 21.36], [-1.71, 2.1, 21.36], [-3.99, 2.76, 22.68], [-2.32, 2.98, 22.75], [-4.74, 4.25, 22.84], [-1.81, 4.61, 22.8], [-11.03, 2.1, 7.01], [-0.12, 1.94, 7.22], [-11.76, 0.67, 7.27], [-13.4, 0.46, 7.08], [-11.08, 4.57, 8.41], [-14.01, 4.54, 8.42], [-11.67, 2.93, 8.37], [-13.45, 2.9, 8.46], [-13.46, 0.41, 9.87], [-11.68, 0.41, 9.93], [-14.01, 2.06, 9.89], [-11.09, 2.09, 9.91], [-13.42, 2.88, 11.3], [-11.68, 2.91, 11.32], [-14.02, 4.56, 11.32], [-11.12, 4.55, 11.33], [-11.12, 2.06, 12.73], [-14.02, 2.07, 12.75], [-11.68, 0.42, 12.75], [-13.43, 0.39, 12.77], [-11.09, 4.58, 14.17], [-14.01, 4.55, 14.18], [-11.68, 2.89, 14.19], [-13.45, 2.91, 14.2], [-13.45, 0.42, 15.6], [-11.68, 0.41, 15.62], [-14.01, 2.06, 15.62], [-11.09, 2.09, 15.64], [-13.43, 2.88, 17.04], [-11.68, 2.91, 17.05], [-14.02, 4.56, 17.05], [-11.12, 4.55, 17.07], [-11.12, 2.07, 18.47], [-0.01, 2.07, 18.48], [-11.67, 0.43, 18.48], [-13.42, 0.4, 18.5], [-11.09, 4.6, 19.9], [-0.0, 4.54, 19.89], [-11.68, 2.92, 19.92], [-13.44, 2.91, 19.92], [-13.45, 0.41, 21.36], [-11.64, 0.47, 21.43], [-14.01, 2.05, 21.32], [-11.11, 2.15, 21.4], [-13.41, 2.92, 22.73], [-11.66, 3.11, 22.78], [-0.25, 4.36, 22.47], [-10.97, 4.67, 22.81], [-13.45, 0.81, 43.07], [-1.18, 4.64, 43.39], [-1.18, 2.1, 43.32], [-1.18, 3.32, 41.67], [-13.45, 4.5, 41.47], [-13.45, 2.01, 41.44], [-13.44, 1.06, 39.51], [-1.18, 0.03, 39.55], [-1.18, 2.54, 39.63], [-1.18, 3.56, 37.76], [-13.45, 4.66, 37.76], [-13.45, 2.14, 37.76], [-13.45, 1.09, 35.93], [-1.18, 4.96, 35.93], [-1.18, 2.5, 35.93], [-1.18, 3.56, 34.09], [-13.45, 4.66, 34.09], [-13.45, 2.14, 34.09], [-13.45, 1.09, 32.25], [-1.18, 4.96, 32.25], [-1.18, 2.5, 32.25], [-1.18, 3.56, 30.41], [-13.45, 4.66, 30.41], [-13.45, 2.14, 30.41], [-13.46, 1.01, 28.68], [-1.32, 4.91, 28.6], [-1.03, 2.45, 28.61], [-1.22, 3.63, 26.86], [-13.44, 4.5, 27.3], [-13.51, 2.31, 26.28], [-13.58, 1.42, 24.57], [-0.88, 0.03, 25.3], [-1.64, 2.28, 24.14], [-2.93, 0.81, 43.07], [-4.69, 4.64, 43.39], [-4.69, 2.1, 43.32], [-4.69, 3.32, 41.67], [-2.93, 4.5, 41.47], [-2.93, 2.01, 41.44], [-2.93, 1.06, 39.51], [-4.69, 0.03, 39.55], [-4.69, 2.54, 39.63], [-4.69, 3.56, 37.76], [-2.93, 4.66, 37.76], [-2.93, 2.14, 37.76], [-2.94, 1.09, 35.93], [-4.69, 4.96, 35.93], [-4.69, 2.5, 35.93], [-4.69, 3.56, 34.09], [-2.93, 4.66, 34.09], [-2.93, 2.14, 34.09], [-2.94, 1.09, 32.25], [-4.69, 4.96, 32.25], [-4.69, 2.5, 32.25], [-4.69, 3.56, 30.41], [-2.93, 4.66, 30.41], [-2.93, 2.14, 30.41], [-2.99, 1.09, 28.57], [-4.71, 0.03, 28.67], [-4.65, 2.52, 28.46], [-4.69, 3.24, 26.49], [-3.07, 4.57, 26.68], [-2.62, 2.05, 26.7], [-2.84, 0.73, 24.87], [-4.45, 4.48, 24.47], [-4.6, 1.77, 25.25], [-6.44, 0.81, 43.07], [-8.19, 4.64, 43.39], [-8.19, 2.1, 43.32], [-8.19, 3.32, 41.67], [-6.44, 4.5, 41.47], [-6.44, 2.01, 41.44], [-6.44, 1.06, 39.51], [-8.19, 0.03, 39.55], [-8.19, 2.54, 39.63], [-8.19, 3.56, 37.76], [-6.44, 4.66, 37.76], [-6.44, 2.14, 37.76], [-6.44, 1.09, 35.93], [-8.19, 4.96, 35.93], [-8.19, 2.5, 35.93], [-8.19, 3.56, 34.09], [-6.44, 4.66, 34.09], [-6.44, 2.14, 34.09], [-6.44, 1.09, 32.25], [-8.19, 4.96, 32.25], [-8.19, 2.5, 32.25], [-8.19, 3.56, 30.41], [-6.44, 4.66, 30.41], [-6.44, 2.14, 30.41], [-6.4, 1.11, 28.57], [-8.13, 4.94, 28.38], [-8.33, 2.53, 28.59], [-8.14, 3.57, 26.69], [-6.28, 4.56, 26.53], [-6.66, 2.1, 26.79], [-6.32, 0.61, 24.69], [-8.36, 4.91, 24.93], [-6.92, 2.46, 24.27], [-9.94, 0.81, 43.07], [-11.7, 4.64, 43.39], [-11.69, 2.1, 43.32], [-11.69, 3.32, 41.67], [-9.94, 4.5, 41.47], [-9.94, 2.01, 41.44], [-9.94, 1.06, 39.51], [-11.69, 0.03, 39.55], [-11.7, 2.54, 39.63], [-11.69, 3.56, 37.76], [-9.94, 4.66, 37.76], [-9.94, 2.14, 37.76], [-9.94, 1.09, 35.93], [-11.7, 4.96, 35.93], [-11.7, 2.5, 35.93], [-11.69, 3.56, 34.09], [-9.94, 4.66, 34.09], [-9.94, 2.14, 34.09], [-9.94, 1.09, 32.25], [-11.7, 4.96, 32.25], [-11.7, 2.5, 32.25], [-11.69, 3.56, 30.41], [-9.94, 4.66, 30.41], [-9.94, 2.14, 30.41], [-9.9, 1.1, 28.55], [-11.59, 4.87, 28.67], [-11.74, 2.36, 28.47], [-11.75, 3.63, 26.82], [-10.04, 4.71, 26.75], [-9.85, 2.22, 26.43], [-10.22, 0.79, 24.9], [-12.09, 0.05, 25.24], [-11.48, 2.36, 24.27]], "relaxed_positions_A": [[-6.36, 2.1, 7.01], [-9.47, 1.94, 7.22], [-7.09, 0.67, 7.27], [-8.73, 0.46, 7.08], [-6.41, 4.57, 8.41], [-9.33, 4.54, 8.42], [-6.99, 2.93, 8.37], [-8.77, 2.9, 8.46], [-8.78, 0.41, 9.87], [-7.01, 0.41, 9.93], [-9.34, 2.06, 9.89], [-6.41, 2.09, 9.91], [-8.75, 2.88, 11.3], [-7.01, 2.91, 11.32], [-9.34, 4.56, 11.32], [-6.44, 4.55, 11.33], [-6.44, 2.06, 12.73], [-9.34, 2.07, 12.75], [-7.01, 0.42, 12.75], [-8.75, 0.39, 12.77], [-6.42, 4.58, 14.17], [-9.34, 4.55, 14.18], [-7.01, 2.89, 14.19], [-8.78, 2.91, 14.2], [-8.78, 0.42, 15.6], [-7.01, 0.41, 15.62], [-9.34, 2.06, 15.62], [-6.42, 2.09, 15.64], [-8.75, 2.88, 17.04], [-7.01, 2.91, 17.05], [-9.34, 4.56, 17.05], [-6.44, 4.55, 17.07], [-6.44, 2.06, 18.47], [-9.34, 2.08, 18.47], [-7.0, 0.42, 18.49], [-8.75, 0.4, 18.48], [-6.43, 4.58, 19.9], [-9.34, 4.55, 19.87], [-7.0, 2.9, 19.94], [-8.79, 2.9, 19.89], [-8.77, 0.44, 21.29], [-6.98, 0.45, 21.39], [-9.36, 2.07, 21.32], [-6.43, 2.11, 21.43], [-8.82, 2.93, 22.66], [-7.11, 3.04, 22.77], [-9.42, 4.41, 22.46], [-6.43, 4.6, 22.78], [-1.68, 2.1, 7.01], [-4.79, 1.94, 7.22], [-2.42, 0.67, 7.27], [-4.05, 0.46, 7.08], [-1.74, 4.57, 8.41], [-4.66, 4.54, 8.42], [-2.32, 2.93, 8.37], [-4.1, 2.9, 8.46], [-4.11, 0.41, 9.87], [-2.34, 0.41, 9.93], [-4.67, 2.06, 9.89], [-1.74, 2.09, 9.91], [-4.08, 2.88, 11.3], [-2.33, 2.91, 11.32], [-4.67, 4.56, 11.32], [-1.77, 4.55, 11.33], [-1.77, 2.06, 12.73], [-4.67, 2.07, 12.75], [-2.33, 0.42, 12.75], [-4.08, 0.39, 12.77], [-1.75, 4.58, 14.17], [-4.67, 4.55, 14.18], [-2.33, 2.89, 14.19], [-4.11, 2.91, 14.2], [-4.11, 0.42, 15.6], [-2.33, 0.41, 15.62], [-4.67, 2.06, 15.62], [-1.75, 2.09, 15.64], [-4.08, 2.88, 17.04], [-2.33, 2.91, 17.05], [-4.67, 4.56, 17.05], [-1.77, 4.55, 17.07], [-1.77, 2.06, 18.47], [-4.67, 2.06, 18.49], [-2.34, 0.42, 18.49], [-4.09, 0.37, 18.51], [-1.74, 4.58, 19.91], [-4.67, 4.5, 19.93], [-2.34, 2.88, 19.93], [-4.11, 2.86, 19.93], [-4.12, 0.35, 21.36], [-2.37, 0.42, 21.41], [-4.67, 1.99, 21.37], [-1.71, 2.1, 21.38], [-4.0, 2.76, 22.71], [-2.33, 2.98, 22.77], [-4.73, 4.26, 22.83], [-1.81, 4.61, 22.82], [-11.03, 2.1, 7.01], [-0.12, 1.94, 7.22], [-11.76, 0.67, 7.27], [-13.4, 0.46, 7.08], [-11.08, 4.57, 8.41], [-14.01, 4.54, 8.42], [-11.67, 2.93, 8.37], [-13.45, 2.9, 8.46], [-13.46, 0.41, 9.87], [-11.68, 0.41, 9.93], [-14.01, 2.06, 9.89], [-11.09, 2.09, 9.91], [-13.42, 2.88, 11.3], [-11.68, 2.91, 11.32], [-14.02, 4.56, 11.32], [-11.12, 4.55, 11.33], [-11.12, 2.06, 12.73], [-14.02, 2.07, 12.75], [-11.68, 0.42, 12.75], [-13.43, 0.39, 12.77], [-11.09, 4.58, 14.17], [-14.01, 4.55, 14.18], [-11.68, 2.89, 14.19], [-13.45, 2.91, 14.2], [-13.45, 0.42, 15.6], [-11.68, 0.41, 15.62], [-14.01, 2.06, 15.62], [-11.09, 2.09, 15.64], [-13.43, 2.88, 17.04], [-11.68, 2.91, 17.05], [-14.02, 4.56, 17.05], [-11.12, 4.55, 17.07], [-11.12, 2.07, 18.48], [-0.01, 2.07, 18.48], [-11.67, 0.43, 18.49], [-13.42, 0.4, 18.51], [-11.09, 4.61, 19.92], [-0.0, 4.54, 19.9], [-11.67, 2.92, 19.94], [-13.44, 2.9, 19.93], [-13.45, 0.41, 21.39], [-11.63, 0.48, 21.44], [-14.01, 2.06, 21.34], [-11.11, 2.15, 21.43], [-13.41, 2.92, 22.76], [-11.66, 3.11, 22.82], [-0.25, 4.37, 22.49], [-10.97, 4.67, 22.86], [-13.47, 0.81, 43.09], [-1.21, 4.64, 43.41], [-1.21, 2.1, 43.34], [-1.21, 3.32, 41.69], [-13.47, 4.5, 41.49], [-13.47, 2.0, 41.46], [-13.47, 1.06, 39.54], [-1.21, 0.03, 39.57], [-1.21, 2.54, 39.65], [-1.21, 3.55, 37.79], [-13.47, 4.65, 37.79], [-13.47, 2.14, 37.79], [-13.47, 1.09, 35.95], [-1.21, 4.95, 35.95], [-1.21, 2.5, 35.95], [-1.21, 3.55, 34.11], [-13.47, 4.65, 34.11], [-13.47, 2.14, 34.11], [-13.47, 1.09, 32.27], [-1.21, 4.95, 32.27], [-1.21, 2.5, 32.27], [-1.21, 3.55, 30.43], [-13.47, 4.65, 30.43], [-13.47, 2.14, 30.43], [-13.48, 1.03, 28.67], [-1.34, 4.93, 28.63], [-1.08, 2.46, 28.64], [-1.25, 3.65, 26.89], [-13.47, 4.49, 27.34], [-13.55, 2.28, 26.35], [-13.61, 1.44, 24.6], [-0.91, 0.04, 25.34], [-1.65, 2.27, 24.16], [-2.96, 0.81, 43.09], [-4.71, 4.64, 43.41], [-4.71, 2.1, 43.34], [-4.71, 3.32, 41.69], [-2.96, 4.5, 41.49], [-2.96, 2.0, 41.46], [-2.96, 1.06, 39.54], [-4.71, 0.03, 39.57], [-4.71, 2.54, 39.65], [-4.71, 3.55, 37.79], [-2.96, 4.65, 37.79], [-2.96, 2.14, 37.79], [-2.96, 1.09, 35.95], [-4.71, 4.95, 35.95], [-4.71, 2.5, 35.95], [-4.71, 3.55, 34.11], [-2.96, 4.65, 34.11], [-2.96, 2.14, 34.11], [-2.96, 1.09, 32.27], [-4.71, 4.95, 32.27], [-4.71, 2.5, 32.27], [-4.71, 3.55, 30.43], [-2.96, 4.65, 30.43], [-2.96, 2.14, 30.43], [-3.03, 1.1, 28.57], [-4.74, 0.04, 28.71], [-4.69, 2.54, 28.48], [-4.71, 3.25, 26.48], [-3.1, 4.6, 26.72], [-2.65, 2.08, 26.71], [-2.86, 0.72, 24.88], [-4.46, 4.45, 24.49], [-4.62, 1.74, 25.27], [-6.46, 0.81, 43.09], [-8.22, 4.64, 43.41], [-8.22, 2.1, 43.34], [-8.21, 3.32, 41.69], [-6.46, 4.5, 41.49], [-6.46, 2.0, 41.46], [-6.46, 1.06, 39.54], [-8.22, 0.03, 39.57], [-8.22, 2.54, 39.65], [-8.22, 3.55, 37.79], [-6.46, 4.65, 37.79], [-6.46, 2.14, 37.79], [-6.46, 1.09, 35.95], [-8.22, 4.95, 35.95], [-8.22, 2.5, 35.95], [-8.22, 3.55, 34.11], [-6.46, 4.65, 34.11], [-6.46, 2.14, 34.11], [-6.46, 1.09, 32.27], [-8.22, 4.95, 32.27], [-8.22, 2.5, 32.27], [-8.22, 3.55, 30.43], [-6.46, 4.65, 30.43], [-6.46, 2.14, 30.43], [-6.43, 1.12, 28.57], [-8.16, 4.94, 28.4], [-8.33, 2.53, 28.61], [-8.16, 3.58, 26.71], [-6.31, 4.57, 26.55], [-6.68, 2.11, 26.8], [-6.34, 0.61, 24.7], [-8.39, 4.92, 24.93], [-6.91, 2.46, 24.29], [-9.97, 0.81, 43.09], [-11.72, 4.64, 43.41], [-11.72, 2.1, 43.34], [-11.72, 3.32, 41.69], [-9.97, 4.5, 41.49], [-9.97, 2.0, 41.46], [-9.97, 1.06, 39.54], [-11.72, 0.03, 39.57], [-11.72, 2.54, 39.65], [-11.72, 3.55, 37.79], [-9.97, 4.65, 37.79], [-9.97, 2.14, 37.79], [-9.97, 1.09, 35.95], [-11.72, 4.95, 35.95], [-11.72, 2.5, 35.95], [-11.72, 3.55, 34.11], [-9.97, 4.65, 34.11], [-9.97, 2.14, 34.11], [-9.97, 1.09, 32.27], [-11.72, 4.95, 32.27], [-11.72, 2.5, 32.27], [-11.72, 3.55, 30.43], [-9.97, 4.65, 30.43], [-9.97, 2.14, 30.43], [-9.93, 1.11, 28.52], [-11.61, 4.89, 28.69], [-11.76, 2.39, 28.51], [-11.78, 3.62, 26.82], [-10.06, 4.68, 26.75], [-9.88, 2.18, 26.49], [-10.26, 0.77, 24.9], [-12.14, 0.05, 25.26], [-11.51, 2.37, 24.33]], "largest_force_eV_per_A": 0.09}, "notes_on_the_results": {"warnings": ["The joined cell has rearranged, moving an atom of O in ZrO₂ by 1.5 Å, and another search could end elsewhere.", "The crystals have begun to react or mix, and the values include that. These atoms have lost at least half of their shortest bonds to their own crystal, and are bonded to the other: 1 O of ZrO₂ (from Zr to Si)."]}, "run_times": ["structure search with the learned potential PET-MAD and D3 (276 atoms): 1,067 s on 16 vCPUs (AMD EPYC).", "r²SCAN+rVV10 potentials and edges of a bulk crystal in our DFT code, 2 runs (6 to 16 atoms): 4 to 6 s each on 16 vCPUs (AMD EPYC).", "HSE06 band edges of a bulk crystal in our DFT code, 2 runs (6 to 16 atoms): 6 to 7 s each on 16 vCPUs (AMD EPYC).", "r²SCAN+rVV10 relaxation of a slab in our DFT code, 5 runs (132 to 276 atoms): 182 to 1,837 s each on 16 vCPUs (Intel Xeon).", "r²SCAN+rVV10 single point of a slab in our DFT code, 5 runs (132 to 276 atoms): 76 to 414 s each on 16 vCPUs (Intel Xeon)."]}